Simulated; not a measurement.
{"property": "segregation of a dopant, solute or vacancy to a planar fault", "host": "ZnO", "host_structure": "wurtzite", "fault": "inversion domain boundary of the type IDB* on (1 0 -1 0)", "guest": "Na on a site of Zn, at a charge of −1", "series": ["Guests on sites of Zn at the inversion domain boundary of the type IDB* on (1 0 -1 0) in wurtzite ZnO"], "definition": "A segregation energy is that of the cell with the guest at a site, less that with it at the reference, 7.5 Å from the fault's middle. A negative one means that the fault binds the guest. The two elements change places across the boundary, and one side is shifted by c/2, so that as built no like atoms bond. The cell has a uniform background of opposite charge, and no free carriers. The record is for this charge alone, which needn't be the stable one.", "method": "r²SCAN, with plane waves and PAW, in a fixed periodic cell of 288 sites, in which the faults lie 17 Å apart and the guest 9.7 Å from its images. The learned potential PET-MAD, which knows no charge, relaxed 24 starts, with the guest or its neighbours pushed off each site. r²SCAN relaxed every atom, from each ideal site, shaken and without symmetry. The plane waves faded out smoothly about a cutoff of 540 eV, with Gaussian smearing of 0.01 eV, and energies are taken to zero width. The k-mesh was 2×2×1, shifted off Γ. The DFT code's search for lower electronic states ran on each final structure, and included magnetic ones. HSE06 and PBEsol repeated the main sites as single points on r²SCAN's structures, at 510 and 510 eV. The structures were scaled by 0.999 for PBEsol, which brings the pure host to that functional's own volume. There is no spin–orbit coupling, and no vibration or temperature. Neighbours are listed out to 2.40 Å, or to 1.22 times the nearest one's distance if that is more.", "known_errors": "No segregation energy has been checked against a measurement. Wider or longer cells moved ten guests' energies by 0.003 eV (3%) on average, and at most by 0.019. A search with about three times the starts, and harder shakes, changed one of 32 cases drawn at random by over 0.01 eV: an interstitial H, by 0.08. None of those guests had a lone pair.", "segregation_energy_on_the_site_nearest_the_fault's_middle_eV": {"r2SCAN": -0.096, "HSE06": -0.087, "PBEsol": -0.095}, "agreement": "The methods agree on the sign. They span 0.009, or 10% of their mean size.", "sites": [{"height_ang": -0.99, "segregation_energy_eV": {"r2SCAN": -0.096, "HSE06": -0.087, "PBEsol": -0.095}, "r2SCAN": {"without_the_guest": {"neighbours_ang": "2 O at 1.951, 1 O at 1.969, 1 O at 2.029", "bader_charge_e": 1.29}, "neighbours_ang": "2 O at 2.159, 1 O at 2.181, 1 O at 2.307", "move_off_the_site_ang": 0.07, "bader_charge_e": 0.86, "gap_on_a_mesh_that_misses_the_band_edges_eV": 1.62}}, {"height_ang": -1.89, "segregation_energy_eV": {"r2SCAN": 0.132, "HSE06": 0.138, "PBEsol": 0.127}, "r2SCAN": {"without_the_guest": {"neighbours_ang": "2 O at 1.952, 2 O at 1.980", "bader_charge_e": 1.3}, "neighbours_ang": "2 O at 2.150, 2 O at 2.189", "move_off_the_site_ang": 0.04, "bader_charge_e": 0.86, "gap_on_a_mesh_that_misses_the_band_edges_eV": 1.58}}, {"height_ang": -3.77, "segregation_energy_eV": {"r2SCAN": -0.019}, "r2SCAN": {"without_the_guest": {"neighbours_ang": "2 O at 1.969, 2 O at 1.976", "bader_charge_e": 1.29}, "neighbours_ang": "2 O at 2.176, 1 O at 2.193, 1 O at 2.200", "move_off_the_site_ang": 0.06, "bader_charge_e": 0.86, "gap_on_a_mesh_that_misses_the_band_edges_eV": 1.64}}, {"height_ang": -4.7, "segregation_energy_eV": {"r2SCAN": 0.016}, "r2SCAN": {"without_the_guest": {"neighbours_ang": "3 O at 1.970, 1 O at 1.979", "bader_charge_e": 1.29}, "neighbours_ang": "2 O at 2.175, 1 O at 2.188, 1 O at 2.200", "move_off_the_site_ang": 0.04, "bader_charge_e": 0.86, "gap_on_a_mesh_that_misses_the_band_edges_eV": 1.63}}, {"height_ang": -6.57, "segregation_energy_eV": {"r2SCAN": -0.005}, "r2SCAN": {"without_the_guest": {"neighbours_ang": "3 O at 1.970, 1 O at 1.978", "bader_charge_e": 1.29}, "neighbours_ang": "2 O at 2.176, 1 O at 2.187, 1 O at 2.201", "move_off_the_site_ang": 0.06, "bader_charge_e": 0.86, "gap_on_a_mesh_that_misses_the_band_edges_eV": 1.66}}, {"height_ang": -7.5, "role": "the reference", "stands_at_eV": 0.0, "r2SCAN": {"without_the_guest": {"neighbours_ang": "3 O at 1.970, 1 O at 1.979", "bader_charge_e": 1.29}, "neighbours_ang": "2 O at 2.176, 1 O at 2.187, 1 O at 2.201", "move_off_the_site_ang": 0.05, "bader_charge_e": 0.86, "gap_on_a_mesh_that_misses_the_band_edges_eV": 1.66}}], "clean_fault_r2SCAN": {"energy_mJ_per_m2": 167, "expansion_along_the_normal_ang": 0.059, "volume_for_each_site_ang3": 11.85}, "perfect_crystal_r2SCAN": {"space_group": "P6_3mc (186)", "unstrained_cell_to_which_the_indices_refer": {"a_ang": 3.236, "b_ang": 3.236, "c_ang": 5.212, "alpha": 90.0, "beta": 90.0, "gamma": 120.0}, "bulk_modulus_at_fixed_shape_and_sites_GPa": 150, "unstrained_gap_eV": 1.26}, "structures_r2SCAN": {"about": "The atoms are those nearest the guest, in Å from it, with z along the fault's normal.", "cell_ang": [[9.707, 0.0, 0.0], [0.0, 10.423, 0.0], [0.0, 0.0, 33.743]], "at_a_height_of_-0.99_ang": ["Na 0.000 0.000 0.000", "O -1.780 0.613 -1.057", "O 1.780 0.613 -1.057", "O 0.002 -0.104 2.178", "O 0.000 -2.307 0.049", "Zn 0.001 -2.049 1.958", "O 0.000 3.135 -0.039", "Zn 1.629 2.530 -0.951", "Zn -1.629 2.530 -0.951", "Zn 3.228 -0.057 -0.029", "Zn -3.228 -0.057 -0.029", "Zn -1.607 -2.685 -0.916", "Zn 1.608 -2.685 -0.916", "Zn -1.636 -0.086 -2.826", "Zn 1.635 -0.086 -2.825", "Zn -1.625 0.562 2.889", "Zn 1.628 0.562 2.889"], "at_the_reference": ["Na 0.000 0.000 0.000", "O 1.774 0.683 1.059", "O -1.774 0.683 1.059", "O 0.000 0.687 -2.076", "O 0.000 -2.201 0.015", "Zn 0.000 2.600 -1.857", "Zn 1.623 2.598 0.956", "Zn -1.623 2.598 0.956", "Zn 0.000 -2.634 -1.852", "Zn -3.227 -0.012 0.027", "Zn 3.227 -0.012 0.027", "O 0.000 3.231 0.015", "Zn 1.615 -2.635 0.952", "Zn -1.616 -2.635 0.952", "Zn 1.615 -0.018 -2.810", "Zn -1.616 -0.018 -2.810", "Zn -1.635 -0.018 2.828", "Zn 1.635 -0.018 2.828"]}, "run_times": ["r²SCAN relaxation of the perfect crystal, in the DFT code (4 atoms): 13 s on 8 vCPUs (AMD EPYC).", "a search of a boundary's structures on the learned potential PET-MAD (48 atoms): 48 s on 16 vCPUs (Intel Xeon).", "r²SCAN relaxation of a fault, with single points of it and of the perfect crystal, in the DFT code (48 atoms): 242 s on 16 vCPUs (AMD EPYC).", "a search of a guest's sites and forms on the learned potential PET-MAD (288 atoms): 172 s on 16 vCPUs (AMD EPYC).", "r²SCAN runs of the wide cell without a guest, in the DFT code, 2 runs (288 atoms): 28 to 182 s each on 16 vCPUs (AMD EPYC, Intel Xeon).", "r²SCAN relaxation and single point of a guest at one site, in the DFT code, 6 runs (288 atoms): 817 to 1,114 s each on 16 vCPUs (AMD EPYC, Intel Xeon).", "HSE06 single points on r²SCAN's structures, in the DFT code (288 atoms): 118 s on one H100.", "PBEsol search for the perfect crystal's volume, in the DFT code (4 atoms): 4 s on 8 vCPUs (AMD EPYC).", "PBEsol single points on r²SCAN's structures, in the DFT code, 3 runs (288 atoms): 265 to 773 s each on 16 vCPUs (AMD EPYC, AMD EPYC 9755)."]}